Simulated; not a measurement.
{"material": "Pa-3 CoS₂(100) on Cm InGa₃N₄(010) [wurtzite (11-20)]", "family": "metals on semiconductors and insulators", "design": {"substrate": "InGa3N4", "film": "CoS2", "fit": 1}, "method": "One abrupt interface between two stoichiometric slabs in vacuum, at 0 K, with the film strained to the substrate. Indices are on the axes of each space group's standard setting. Each crystal was relaxed beforehand in r²SCAN+rVV10 in VASP. The learned potential PET-MAD ranked its faces and endings, and with D3 chose the arrangement, and but for magnetic metals and some other magnets set the film's thinning and inner displacements and each slab's far face, which DFT holds as they are. r²SCAN+rVV10 in our DFT code (PAW, 480 eV, dipole correction) relaxed up to 6 Å on each side of the interface, and the same atoms of each slab alone, for up to three pairs of endings. The values are those of the pair with the highest work of separation less the cost of its two cuts, which is the potential's less what the bare slabs gain in DFT. Band edges are those of the unstrained bulk crystals in HSE06, plus any spin–orbit shift from r²SCAN in VASP, lined up by the atoms' potentials in each slab's middle, and followed to the interface along any field there.", "check_against_measurements": {"summary": "The barriers were compared with published measurements on 249 pairs, whatever face was measured and with a pair's two barriers related by its measured gap, and were 0.45 eV off for electrons and 0.53 for holes (root mean square), with the largest misses on wide gaps. Their differences between two substrates under one metal beat predicting none, though for electrons only narrowly without the gaps of over 5 eV, but those between two metals on one substrate didn't: they were 0.44 eV off against 0.38, though 70% of those measured at 0.2 eV or more had the right sign. The works were compared with those of 62 pairs, mostly from liquid drops on ceramics or glass and then raised by 28% (the median by which the solid metals' calculated surface energies exceed their liquids' measured surface tensions), and were 0.76 J/m² too high on average, most of all on nitrides, SiC and diamond, and their differences were worse than predicting none (1.04 against 0.54 J/m²). The dipole is unchecked. Where two metals' barriers were calculated to differ by 0.65 eV or more, the measured difference was typically a third of that, so a ranking of metals is the calculation's, and may not hold in real contacts. The 25 electron barriers that were calculated at 0.6 eV or less, with 1.5 eV or more for holes, were 0.5 eV too low on average. About a fifth of the library was added after this comparison: most of its magnets, ordered alloys and semimetals, every crystal of over 24 atoms, and those with Pr, Nd or a noble gas. Eleven electron barriers with those metals, seven of them Cr's, were then 0.77 eV off, or 0.43 without Cr on BN, which was 2.2 eV too low. Three more were stopped unfinished.", "properties": {"electron barrier": {"bar": "missed, with an error in a change of substrate of 0.63 eV, against a bar of 0.40 and 1.31 for predicting no change", "least_change_taken_as_resolved": "0.65 eV"}, "hole barrier": {"bar": "missed, with an error in a change of substrate of 0.80 eV, against a bar of 0.40 and 1.71 for predicting no change", "least_change_taken_as_resolved": "0.8 eV"}}, "failed": {"a barrier's change between two metals on one substrate": "an error of 0.44 eV, against a bar of 0.40 and 0.38 for predicting no change", "work of separation": "an error in a change of 1.04 J/m², against a bar of 0.45 and 0.54 for predicting no change"}}, "known_limit": "Against measurements of liquid metals on crystals with a gap, this method's works of separation did worse than predicting no change. They are those of ideal, clean faces, and can be many times the measured ones, above all on diamond, SiC and nitrides. Our DFT code often warns that a k-mesh, which is shifted off Γ, lacks the crystal's symmetry. For 107 bulk crystals with that warning, the HSE06 gaps were within 0.1 eV of VASP's. Its effect on the slabs is untested.", "warnings": ["r²SCAN often makes a magnetic metal's moments too large, as it may CoS₂'s.", "InGa₃N₄ is a small ordered cell, which stands for a crystal whose mixed atoms are usually disordered. Its gap and band edges may differ from a random one's by a few tenths of an eV.", "Nothing tests how far the two crystals would react in time, or whether this interface could be grown. Other faces, endings or oxygen contents can give very different values."], "substrate": {"formula": "InGa3N4", "space_group": "Cm", "lattice_lengths_A": [12.058, 3.263, 5.677], "face": "(010)", "cells_in_the_ending": 1, "outer_planes_before_relaxing": "InGa₃N₄, InGa₃N₄ at 1.6 Å", "on_the_relaxed_bare_face": "each element's outermost atom lies at a depth of 0.0 Å for N, 0.1 Å for In and 0.4 Å for Ga", "hse06_gap_eV": 2.19, "r2scan_rvv10_gap_without_spin_orbit_coupling_eV": 1.36, "spin_orbit_coupling_included": true, "bare_ionisation_energy_eV": 6.17, "bare_electron_affinity_eV": 3.99}, "film": {"formula": "CoS2", "space_group": "Pa-3", "lattice_lengths_A": [5.504, 5.504, 5.504], "face": "(100)", "cells_in_the_ending": 1, "outer_planes_before_relaxing": "S₂, Co₂ at 0.6 Å, S₂ at 1.2 Å, S₂ at 2.8 Å", "on_the_relaxed_bare_face": "each element's outermost atom lies at a depth of 0.0 Å for S and 0.7 Å for Co", "note": "The lattice lengths are the unstrained crystal's, and the bare levels the strained film's.", "bare_work_function_eV": 4.78}, "fit": "2 cells of CoS₂(100) on 1 of InGa₃N₄(010), with [010] along [001], in 60.5 Å² and 172 atoms; the film is strained by +3.1% and −3.1% in the plane and +0.0% along its normal", "values": {"electron_barrier_eV": 0.51, "hole_barrier_eV": 1.68, "work_of_separation_J_per_m2": 1.63, "shortest_distance_across_A": 2.08, "interface_dipole_eV": 0.29}, "standard_errors": {}, "definitions": {"electron_barrier_eV": "The substrate's conduction edge less the Fermi level.", "hole_barrier_eV": "The Fermi level less the substrate's valence edge.", "work_of_separation_J_per_m2": "The energy to part the interface into two relaxed slabs, with the film still strained.", "shortest_distance_across_A": "The shortest distance between an atom of the substrate and one of the film.", "interface_dipole_eV": "How far joining raises the film's levels against the substrate's, from where a common vacuum level puts them."}, "search": ["the learned potential PET-MAD, with D3's dispersion, relaxed 32 placings, and has a work of separation of 1.37 J/m² for this one", "InGa₃N₄ ends, before relaxing and in one cell of its face, in InGa₃N₄, InGa₃N₄ at 1.6 Å", "CoS₂ ends, before relaxing and in one cell of its face, in S₂, Co₂ at 0.6 Å, S₂ at 1.2 Å, S₂ at 2.8 Å", "InGa₃N₄'s indices are on its ordered cell's axes, and its (010) is the (11-20) face of its parent wurtzite", "the potential has no spin, and was given Ni in place of Co", "in the search, magnetic CoS₂ kept its bulk's structure throughout"], "other_endings": [], "bonding": "shortest distance across 2.08 Å (Co–N, the film's atom first); contacts within 1.17 times their covalent radii and 0.7 Å of both atoms' shortest: Co–N 5.0 per nm² at 2.08–2.25 Å, S–Ga 5.0 per nm² at 2.37–2.39 Å, S–In 1.7 per nm² at 2.46 Å", "magnetism": ["bulk CoS₂ is ferromagnetic, with 1.0 µB on Co and 1.0 µB for each formula unit, which came lowest from 6 collinear starts in VASP's r²SCAN before it was relaxed, by 59 meV for each magnetic atom; longer and non-collinear orders weren't tried, and the real crystal's may differ", "in our DFT code's spheres, which differ from VASP's, its magnetic atoms nearest the interface have 0.8 to 1.2 µB on Co, against 1.0 µB on Co at the bare face; inside the slab they have 1.0 µB on Co", "with spins started as in the bulk, the joined cell has 20.0 µB, and its parts 20.0"], "moments_of_the_structures_atoms_bohr_magnetons": [-0.0, 0.0, 0.0, 0.0, 0.0, 0.0, 0.0, 0.0, 0.0, 0.0, 0.0, -0.0, 0.0, -0.0, 0.0, 0.0, 0.0, 0.0, 0.0, 0.0, -0.0, -0.0, -0.0, -0.0, 0.0, 0.0, -0.0, 0.0, 0.0, -0.0, -0.0, 0.0, 0.0, 0.0, 0.0, 0.0, 0.0, 0.0, -0.0, 0.0, -0.0, 0.0, 0.0, 0.0, 0.0, 0.0, 0.0, 0.0, -0.0, 0.0, 0.0, 0.0, 0.0, 0.0, 0.0, 0.0, -0.0, 0.0, -0.0, 0.0, 0.0, -0.0, 0.0, 0.0, -0.0, 0.0, 0.0, 0.0, 0.0, 0.0, 0.0, 0.0, -0.0, -0.0, -0.0, -0.0, 0.0, -0.0, 0.0, 0.0, 0.0, 0.0, 0.0, 0.0, 0.0, -0.0, 0.0, 0.0, -0.0, -0.0, -0.0, -0.0, 0.0, -0.0, 0.0, 0.0, 0.0, 0.0, 0.0, 0.0, 0.0, -0.0, 0.0, -0.0, -0.0, 0.0, 0.0, 0.0, -0.0, -0.02, 0.01, -0.01, -0.05, -0.05, 1.1, 1.1, -0.04, -0.04, 0.02, 0.02, 0.97, 0.97, -0.02, -0.02, -0.01, -0.01, 1.02, 1.01, -0.01, -0.01, -0.01, -0.0, 1.02, 0.99, -0.01, -0.02, -0.01, -0.01, 1.01, 1.17, -0.01, -0.0, -0.05, -0.05, 1.1, 1.09, -0.04, -0.04, 0.02, 0.02, 0.96, 0.97, -0.02, -0.02, -0.01, -0.01, 1.01, 1.02, -0.01, -0.01, -0.0, 0.0, 0.97, 1.02, -0.02, -0.02, -0.01, -0.02, 0.82, 1.15, -0.01, -0.0], "structure": {"cell_A": [[5.677, 0.0, 0.0], [0.051, 10.665, 0.0], [0.0, 0.0, 50.4]], "symbols": "In Ga Ga Ga N N N N In Ga Ga Ga N N N N In Ga Ga Ga N N N N In Ga Ga Ga N N N N In Ga Ga Ga N N N N In Ga Ga Ga N N N N In Ga Ga Ga N N N N In Ga Ga Ga N N N N In Ga Ga Ga N N N N In Ga Ga Ga N N N N In Ga Ga Ga N N N N In Ga Ga Ga N N N N In Ga Ga Ga N N N N In Ga Ga Ga N N N N S S Co Co S S S S Co Co S S S S Co Co S S S S Co Co S S S S Co Co S S S S Co Co S S S S Co Co S S S S Co Co S S S S Co Co S S S S Co Co S S", "substrate_atoms": 112, "positions_from_the_learned_potential_A": [[2.76, 5.26, 7.73], [1.18, 2.55, 8.03], [2.64, 10.59, 8.0], [1.16, 7.87, 8.08], [2.9, 3.23, 7.79], [0.99, 0.77, 7.58], [2.8, 8.75, 7.92], [0.87, 6.09, 7.73], [5.63, 0.02, 9.25], [3.83, 8.04, 9.39], [5.7, 5.36, 9.32], [3.82, 2.66, 9.37], [5.69, 8.57, 9.45], [3.92, 6.1, 9.28], [0.02, 3.35, 9.38], [3.65, 0.7, 9.39], [2.88, 5.35, 10.98], [0.97, 2.7, 11.05], [2.79, 0.01, 11.03], [0.98, 7.96, 11.06], [2.87, 3.22, 11.02], [1.02, 0.77, 10.96], [2.85, 8.67, 11.04], [0.86, 6.0, 11.0], [0.0, 0.0, 12.64], [3.82, 8.04, 12.64], [5.67, 5.35, 12.64], [3.78, 2.62, 12.64], [0.04, 8.54, 12.64], [3.91, 6.12, 12.64], [5.66, 3.35, 12.64], [3.67, 0.67, 12.64], [2.87, 5.33, 14.27], [0.95, 2.71, 14.27], [2.81, 0.02, 14.27], [0.97, 7.96, 14.27], [2.86, 3.21, 14.27], [1.05, 0.78, 14.27], [2.85, 8.68, 14.27], [0.86, 6.0, 14.27], [0.0, 0.0, 15.9], [3.82, 8.04, 15.9], [5.67, 5.35, 15.9], [3.78, 2.62, 15.9], [0.04, 8.54, 15.9], [3.91, 6.12, 15.9], [5.66, 3.35, 15.9], [3.67, 0.67, 15.9], [2.87, 5.33, 17.54], [0.95, 2.71, 17.54], [2.81, 0.02, 17.54], [0.97, 7.96, 17.54], [2.86, 3.21, 17.54], [1.05, 0.78, 17.54], [2.85, 8.68, 17.54], [0.86, 6.0, 17.54], [0.0, 0.0, 19.17], [3.82, 8.04, 19.17], [5.67, 5.35, 19.17], [3.78, 2.62, 19.17], [0.04, 8.54, 19.17], [3.91, 6.12, 19.17], [5.66, 3.35, 19.17], [3.67, 0.67, 19.17], [2.87, 5.33, 20.8], [0.95, 2.71, 20.8], [2.81, 0.02, 20.8], [0.97, 7.96, 20.8], [2.86, 3.21, 20.8], [1.05, 0.78, 20.8], [2.85, 8.68, 20.8], [0.86, 6.0, 20.8], [0.0, 0.0, 22.43], [3.82, 8.04, 22.43], [5.67, 5.35, 22.43], [3.78, 2.62, 22.43], [0.04, 8.54, 22.43], [3.91, 6.12, 22.43], [5.66, 3.35, 22.43], [3.67, 0.67, 22.43], [2.87, 5.33, 24.06], [0.95, 2.71, 24.06], [2.81, 0.02, 24.06], [0.97, 7.96, 24.06], [2.86, 3.21, 24.06], [1.05, 0.78, 24.06], [2.85, 8.68, 24.06], [0.86, 6.0, 24.06], [5.72, 10.66, 25.67], [3.82, 8.03, 25.66], [5.66, 5.34, 25.67], [3.79, 2.63, 25.65], [0.04, 8.54, 25.69], [3.88, 6.09, 25.76], [5.66, 3.34, 25.68], [3.66, 0.66, 25.71], [2.84, 5.34, 27.46], [0.96, 2.71, 27.32], [2.79, 0.03, 27.37], [0.99, 7.96, 27.33], [2.84, 3.23, 27.25], [1.04, 0.78, 27.31], [2.86, 8.67, 27.29], [0.85, 6.01, 27.29], [5.59, 10.57, 28.8], [3.93, 7.93, 28.76], [5.58, 5.29, 28.8], [3.9, 2.61, 28.73], [0.05, 8.51, 28.95], [3.87, 6.07, 29.19], [5.65, 3.39, 28.89], [3.65, 0.75, 29.0], [5.62, 5.08, 42.82], [4.01, 2.41, 42.82], [3.38, 0.33, 42.22], [0.55, 3.0, 42.22], [1.17, 0.92, 41.62], [2.77, 3.58, 41.62], [5.61, 3.58, 40.07], [4.01, 0.92, 40.07], [3.39, 3.0, 39.47], [0.54, 0.33, 39.47], [1.17, 2.41, 38.86], [2.78, 5.08, 38.86], [5.62, 5.08, 37.32], [4.01, 2.41, 37.32], [3.38, 0.33, 36.72], [0.55, 3.0, 36.72], [1.17, 0.92, 36.11], [2.77, 3.58, 36.11], [5.61, 3.58, 34.57], [4.01, 0.92, 34.57], [3.39, 3.0, 33.96], [0.54, 0.33, 33.96], [1.17, 2.41, 33.36], [2.78, 5.08, 33.36], [5.62, 5.08, 31.82], [4.01, 2.41, 31.82], [3.38, 0.33, 31.21], [0.55, 3.0, 31.21], [1.17, 0.92, 30.61], [2.77, 3.58, 30.61], [5.64, 10.41, 42.82], [4.04, 7.75, 42.82], [3.41, 5.66, 42.22], [0.58, 8.33, 42.22], [1.19, 6.25, 41.62], [2.8, 8.91, 41.62], [5.64, 8.91, 40.07], [4.03, 6.25, 40.07], [3.42, 8.33, 39.47], [0.57, 5.66, 39.47], [1.2, 7.75, 38.86], [2.81, 10.41, 38.86], [5.64, 10.41, 37.32], [4.04, 7.75, 37.32], [3.41, 5.66, 36.72], [0.58, 8.33, 36.72], [1.19, 6.25, 36.11], [2.8, 8.91, 36.11], [5.64, 8.91, 34.57], [4.03, 6.25, 34.57], [3.42, 8.33, 33.96], [0.57, 5.66, 33.96], [1.2, 7.75, 33.36], [2.81, 10.41, 33.36], [5.64, 10.41, 31.82], [4.04, 7.75, 31.82], [3.41, 5.66, 31.21], [0.58, 8.33, 31.21], [1.19, 6.25, 30.61], [2.8, 8.91, 30.61]], "relaxed_positions_A": [[2.76, 5.26, 7.73], [1.18, 2.55, 8.03], [2.64, 10.59, 8.0], [1.16, 7.87, 8.08], [2.9, 3.23, 7.79], [0.99, 0.77, 7.58], [2.8, 8.75, 7.92], [0.87, 6.09, 7.73], [5.63, 0.02, 9.25], [3.83, 8.04, 9.39], [5.7, 5.36, 9.32], [3.82, 2.66, 9.37], [5.69, 8.57, 9.45], [3.92, 6.1, 9.28], [0.02, 3.35, 9.38], [3.65, 0.7, 9.39], [2.88, 5.35, 10.98], [0.97, 2.7, 11.05], [2.79, 0.01, 11.03], [0.98, 7.96, 11.06], [2.87, 3.22, 11.02], [1.02, 0.77, 10.96], [2.85, 8.67, 11.04], [0.86, 6.0, 11.0], [0.0, 0.0, 12.64], [3.82, 8.04, 12.64], [5.67, 5.35, 12.64], [3.78, 2.62, 12.64], [0.04, 8.54, 12.64], [3.91, 6.12, 12.64], [5.66, 3.35, 12.64], [3.67, 0.67, 12.64], [2.87, 5.33, 14.27], [0.95, 2.71, 14.27], [2.81, 0.02, 14.27], [0.97, 7.96, 14.27], [2.86, 3.21, 14.27], [1.05, 0.78, 14.27], [2.85, 8.68, 14.27], [0.86, 6.0, 14.27], [0.0, 0.0, 15.9], [3.82, 8.04, 15.9], [5.67, 5.35, 15.9], [3.78, 2.62, 15.9], [0.04, 8.54, 15.9], [3.91, 6.12, 15.9], [5.66, 3.35, 15.9], [3.67, 0.67, 15.9], [2.87, 5.33, 17.54], [0.95, 2.71, 17.54], [2.81, 0.02, 17.54], [0.97, 7.96, 17.54], [2.86, 3.21, 17.54], [1.05, 0.78, 17.54], [2.85, 8.68, 17.54], [0.86, 6.0, 17.54], [0.0, 0.0, 19.17], [3.82, 8.04, 19.17], [5.67, 5.35, 19.17], [3.78, 2.62, 19.17], [0.04, 8.54, 19.17], [3.91, 6.12, 19.17], [5.66, 3.35, 19.17], [3.67, 0.67, 19.17], [2.87, 5.33, 20.8], [0.95, 2.71, 20.8], [2.81, 0.02, 20.8], [0.97, 7.96, 20.8], [2.86, 3.21, 20.8], [1.05, 0.78, 20.8], [2.85, 8.68, 20.8], [0.86, 6.0, 20.8], [0.0, 0.0, 22.43], [3.82, 8.04, 22.43], [5.67, 5.35, 22.43], [3.78, 2.62, 22.43], [0.04, 8.54, 22.43], [3.91, 6.12, 22.43], [5.66, 3.35, 22.43], [3.67, 0.67, 22.43], [2.87, 5.33, 24.06], [0.95, 2.71, 24.06], [2.81, 0.02, 24.06], [0.97, 7.96, 24.06], [2.86, 3.21, 24.06], [1.05, 0.78, 24.06], [2.85, 8.68, 24.06], [0.86, 6.0, 24.06], [5.73, 10.67, 25.69], [3.82, 8.03, 25.67], [5.66, 5.35, 25.67], [3.79, 2.63, 25.66], [0.04, 8.54, 25.69], [3.88, 6.1, 25.76], [5.66, 3.34, 25.68], [3.67, 0.67, 25.71], [2.84, 5.35, 27.46], [0.96, 2.72, 27.32], [2.82, 0.04, 27.38], [0.98, 7.97, 27.34], [2.84, 3.24, 27.24], [1.07, 0.79, 27.31], [2.86, 8.68, 27.28], [0.84, 6.02, 27.28], [5.66, 10.63, 28.86], [3.92, 7.97, 28.77], [5.59, 5.3, 28.8], [3.89, 2.62, 28.74], [0.05, 8.55, 28.95], [3.88, 6.09, 29.19], [5.65, 3.38, 28.89], [3.68, 0.75, 29.0], [5.61, 5.04, 42.79], [4.01, 2.38, 42.79], [3.37, 0.3, 42.19], [0.55, 2.96, 42.19], [1.16, 0.88, 41.58], [2.77, 3.55, 41.58], [5.61, 3.55, 40.04], [4.0, 0.88, 40.04], [3.39, 2.96, 39.43], [0.54, 0.3, 39.43], [1.17, 2.38, 38.83], [2.78, 5.04, 38.83], [5.61, 5.04, 37.29], [4.01, 2.38, 37.29], [3.37, 0.3, 36.68], [0.55, 2.96, 36.68], [1.16, 0.88, 36.08], [2.77, 3.55, 36.08], [5.62, 3.55, 34.56], [3.98, 0.88, 34.55], [3.39, 2.95, 33.93], [0.54, 0.28, 33.97], [1.15, 2.37, 33.34], [2.8, 5.03, 33.29], [5.61, 5.02, 31.81], [4.0, 2.35, 31.79], [3.36, 0.29, 31.14], [0.53, 2.97, 31.15], [1.21, 0.93, 30.74], [2.76, 3.57, 30.62], [5.64, 10.38, 42.79], [4.03, 7.71, 42.79], [3.4, 5.63, 42.19], [0.57, 8.3, 42.19], [1.19, 6.21, 41.58], [2.79, 8.88, 41.58], [5.63, 8.88, 40.04], [4.03, 6.21, 40.04], [3.41, 8.3, 39.43], [0.56, 5.63, 39.43], [1.19, 7.71, 38.83], [2.8, 10.38, 38.83], [5.64, 10.38, 37.29], [4.03, 7.71, 37.29], [3.4, 5.63, 36.68], [0.57, 8.3, 36.68], [1.19, 6.21, 36.08], [2.79, 8.88, 36.08], [5.65, 8.88, 34.55], [4.01, 6.22, 34.54], [3.4, 8.29, 33.94], [0.57, 5.62, 33.94], [1.17, 7.69, 33.31], [2.83, 10.36, 33.32], [5.65, 10.35, 31.83], [4.01, 7.68, 31.81], [3.39, 5.62, 31.15], [0.56, 8.26, 31.12], [1.17, 6.2, 30.62], [2.78, 8.89, 30.63]], "largest_force_eV_per_A": 0.041}, "run_times": ["structure search with the learned potential PET-MAD and D3 (172 atoms): 454 s on 16 vCPUs (AMD EPYC).", "r²SCAN+rVV10 potentials and edges of a bulk crystal in our DFT code (8 atoms): 13 s on 16 vCPUs (AMD EPYC).", "HSE06 band edges of a bulk crystal in our DFT code (8 atoms): 9 s on 16 vCPUs (Intel Xeon).", "r²SCAN+rVV10 relaxation of a slab in our DFT code, 3 runs (60 to 172 atoms): 96 to 1,816 s each on 16 vCPUs (Intel Xeon).", "r²SCAN+rVV10 single point of a slab in our DFT code, 3 runs (60 to 172 atoms): 50 to 425 s each on 16 vCPUs (Intel Xeon)."]}